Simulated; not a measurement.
{"formula": "Ag6TeO6", "space_group": "R-3", "property": "Seebeck coefficient against doping and temperature", "of": {"carriers": "electrons"}, "method": {"name": "Boltzmann equation at a constant relaxation time, on HSE06's bands with spin–orbit coupling, as our own script fitted them to its levels and r²SCAN's", "program": "The DFT code and BoltzTraP2 26.3.1", "known_error": "In our tests on 16 doped crystals with gaps under 1 eV in r²SCAN, it missed 66 measured coefficients by 20 μV/K in the median, and nine in ten by under 70."}, "notes": ["BoltzTraP2 interpolated the bands from 281 k-points that symmetry leaves distinct, and misses further points near the edges by about 1 meV.", "Each mass is that of one parabolic band with as many electrons and the same conductivity or Seebeck coefficient. Those are of the electrons alone, and count the undoped crystal's own among them.", "The values without an axis are for grains of all orientations side by side.", "While one sign of carrier conducts, the coefficient depends on how the relaxation time changes with energy, and not on its length. The second set of values has scattering in proportion to the density of states, which in doped crystals missed measurements by more, nearly always falling short, and sometimes had the wrong sign.", "The highest power factor is sought among the dopings of 10¹⁷ to 10²¹ per cm³ that give the coefficient the carriers' own sign, and leave the Fermi level within 0.5 eV of the gap.", "Doping only moves the Fermi level in the static crystal's bands, which is crude at 10²¹ per cm³. Phonon drag and polarons are left out, and whether the crystal can be so doped or so heated isn't calculated.", "The remaining notes are on the crystal's structure and ground state.", "r²SCAN puts Cu's and Ag's filled d levels too high, so such a compound's gap is typically 0.8 to 1.5 eV too narrow, and can close."], "caution": "Some of these results are doubtful; see the notes after them.", "values": {"net_doping_per_cm3": [1e+18, 1e+19, 1e+20, 1e+21], "seebeck_coefficient_microvolt_per_K": {"300 K": [-400, -210, -67, null], "600 K": [-490, -295, -122, null], "900 K": [-537, -347, -164, null]}, "seebeck_coefficient_with_scattering_by_density_of_states_microvolt_per_K": {"300 K": [-351, -167, -43, null], "600 K": [-442, -248, -86, null], "900 K": [-492, -298, -121, null]}, "seebeck_coefficient_by_axis_microvolt_per_K": {"a": {"300 K": [-400, -209, -66, null], "600 K": [-490, -294, -121, null], "900 K": [-536, -346, -163, null]}, "c": {"300 K": [-401, -210, -67, null], "600 K": [-491, -296, -122, null], "900 K": [-539, -348, -164, null]}}, "conductivity_over_relaxation_time_1e18_per_ohm_m_s": {"300 K": [0.058, 0.58, 5.5, null], "600 K": [0.056, 0.56, 5.4, null], "900 K": [0.056, 0.55, 5.3, null]}, "conductivity_over_relaxation_time_by_axis_1e18_per_ohm_m_s": {"a": {"300 K": [0.063, 0.63, 6.0, null], "600 K": [0.061, 0.61, 5.9, null], "900 K": [0.061, 0.6, 5.8, null]}, "c": {"300 K": [0.047, 0.47, 4.6, null], "600 K": [0.046, 0.46, 4.5, null], "900 K": [0.046, 0.45, 4.4, null]}}, "undoped_seebeck_coefficient_microvolt_per_K": {"900 K": -435}, "undoped_seebeck_coefficient_with_scattering_by_density_of_states_microvolt_per_K": {"900 K": -659}, "undoped_seebeck_coefficient_by_axis_microvolt_per_K": {"a": {"900 K": -415}, "c": {"900 K": -492}}, "undoped_conductivity_over_relaxation_time_1e18_per_ohm_m_s": {"900 K": 0.0087}, "undoped_conductivity_over_relaxation_time_by_axis_1e18_per_ohm_m_s": {"a": {"900 K": 0.0096}, "c": {"900 K": 0.0069}}, "undoped_carriers_of_each_sign_per_cm3": {"900 K": 1.3e+17}, "fermi_level_above_the_conduction_band_bottom_eV": {"300 K": [-0.05, 0.01, 0.15, null], "600 K": [-0.17, -0.04, 0.14, null], "900 K": [-0.3, -0.11, 0.11, null]}, "conductivity_mass_in_electron_masses": {"300 K": [0.49, 0.49, 0.51, null], "600 K": [0.5, 0.5, 0.52, null], "900 K": [0.51, 0.51, 0.53, null]}, "seebeck_mass_in_electron_masses": {"300 K": [0.48, 0.48, 0.49, null], "600 K": [0.49, 0.49, 0.49, null], "900 K": [0.49, 0.49, 0.5, null]}, "highest_power_factor_over_relaxation_time_1e10_W_per_m_K2_s": {"300 K": 2.9, "600 K": 8.1, "900 K": 15}, "doping_at_that_power_factor_per_cm3": {"300 K": 3e+19, "600 K": 9e+19, "900 K": 2e+20}, "seebeck_coefficient_at_that_power_factor_microvolt_per_K": {"300 K": -130, "600 K": -131, "900 K": -132}, "gap_of_these_bands_eV": 1.2}, "structure": {"cell": {"a": 10.262, "c": 6.113}, "sites": [["Ag", "18f", 0.0878, 0.277, 0.6272], ["Te", "3a", 0, 0, 0], ["O", "18f", 0.0869, 0.1768, 0.1897]], "relaxed_in": "r²SCAN", "starting_structure": "a guess, made by putting other elements into another crystal's structure, and relaxing or resizing it with learned potentials"}, "ground_state": {"method": "r²SCAN", "program": "dft", "energy_above_hull_meV_per_atom": 0, "magnetic_order": "none"}, "notes_on_the_results": {"notes": ["The bands are r²SCAN's, corrected by a fit to HSE06's own levels at 36 k-points. Near the edges the fit misses a point that is left out of it by about 2 meV, on average.", "The bands have a gap of 1.20 eV, against a gap of 0.42 eV in r²SCAN with spin–orbit coupling.", "Within 0.3 eV of their bottom, the conduction bands have minima at Γ (one valley).", "The undoped values hang on the gap, and the coefficient above all on the assumption that electrons and holes have the same relaxation time. At 300 and 600 K the gap is too wide for the sums to give them.", "A null Seebeck coefficient at one doping is where the Fermi level would lie over 0.5 eV beyond the gap, which wasn't calculated.", "The remaining notes are on the crystal's structure and ground state.", "The crystal's relaxation moved far from the starting structure."]}, "run_times": {"this_property": ["r²SCAN+SOC single point with band energies, 7 runs (13 atoms, 5×5×5 k-mesh): from 10 s (bands at 4 k-points) to 29 s (bands at 83 k-points) on 16 vCPUs (AMD EPYC), summing to 2.4 min.", "Gaussian-process model of a hybrid's correction to the bands, 3 runs: 2 s each on 4 vCPUs (AMD EPYC), summing to 6 s.", "HSE06+SOC single point with band energies, 3 runs (13 atoms, 3×3×3 k-mesh, light settings): from 2.2 min (bands at 12 k-points) to 2.2 min (bands at 9 k-points) on 16 vCPUs (AMD EPYC), summing to 6.6 min.", "BoltzTraP2, band interpolation and Boltzmann transport (13 atoms, 7 bands, 281 irreducible k-points): 5 s on 4 vCPUs (Intel Xeon).", "BoltzTraP2, band interpolation and search for valleys (13 atoms, 7 bands, 281 irreducible k-points): 3 s on 4 vCPUs (Intel Xeon).", "Together these used 2.4 vCPU-hours."]}}